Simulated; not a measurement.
{"material": "P-3m1 GeSb₄Te₇(0001) on Fm-3m LaN(100)", "family": "junctions of semiconductors and insulators", "design": {"substrate": "LaN", "film": "GeSb4Te7", "fit": 1}, "method": "Our DFT code. r²SCAN+rVV10 with PAW at 480 eV and a dipole correction, on two stoichiometric slabs that meet at one interface, in vacuum. A metal's slab is about 12 Å thick, and another's about 18 to 22 Å, or less in the densest crystals. The learned potential PET-MAD, with D3, thins the strained film, relaxes each slab's far face, and searches the placings of a few stored endings. It moves a magnetic metal, and some other magnets, only as a whole, and those thin as a usual metal does. For up to three pairs of endings, DFT then relaxes up to 6 Å on each side of the interface, with the rest of the film rigid, and the same atoms of each slab alone. The values are those of the pair with the highest work of separation less the cost of its two cuts, which is the potential's less what the bare slabs gain in DFT. Band edges are the unstrained bulk crystals' in HSE06, plus spin–orbit shifts from r²SCAN in VASP where an element is as heavy as Cu (in a magnet, only with Se, Br, Te or I). They are lined up by the atoms' potentials in each slab's middle, and followed to the interface along any field there. Where a metal's carriers enter r²SCAN's own bands, they are read just behind the relaxed atoms. The crystals were relaxed once beforehand in VASP's r²SCAN+rVV10, and PET-MAD ranked their faces.", "check_against_measurements": {"summary": "The valence offsets were compared with published measurements on 103 pairs, whatever face was measured, and the conduction offsets on 40, many of them derived from measured gaps. They were 0.91 and 0.93 eV off (root mean square). Half of the valence offsets were within 0.38 eV, but 19 missed by over 1 eV, and the worst by 3.9 eV. Sorted afterwards, those with a face that is said to be made neutral by a partly filled plane, or with a warning of a field, did no better than predicting no change, and those with a gap of over 6 eV were about 1.2 eV off. The work and the dipole are unchecked. About a fifth of the library was added after this comparison: most of its magnets, ordered alloys and semimetals, every crystal of over 24 atoms, and those with Pr, Nd or a noble gas.", "properties": {"valence offset": {"bar": "missed, with a mean error in a change of 0.92 eV, against a bar of 0.35 and 1.76 for predicting no change", "least_change_taken_as_resolved": "0.95 eV"}, "conduction offset": {"bar": "missed, with a mean error in a change of 0.70 eV, against a bar of 0.35 and 1.42 for predicting no change", "least_change_taken_as_resolved": "0.95 eV"}}}, "known_limit": "Our DFT code often warns that a k-mesh, which is shifted off Γ, lacks the crystal's symmetry. For 107 bulk crystals with that warning, the HSE06 gaps were within 0.1 eV of VASP's. Its effect on the slabs is untested.", "no_result": "The electrons did not reach self-consistency.", "run_times": ["structure search with the learned potential PET-MAD and D3 (228 atoms): 292 s on 16 vCPUs (AMD EPYC).", "r²SCAN+rVV10 potentials and edges of a bulk crystal in our DFT code, 2 runs (2 to 12 atoms): 3 to 17 s each on 16 vCPUs (AMD EPYC).", "HSE06 band edges of a bulk crystal in our DFT code, 2 runs (2 to 12 atoms): 4 to 36 s each on 16 vCPUs (AMD EPYC)."]}